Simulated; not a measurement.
{"material": "Fm-3m Ac(110) on Pmc2₁ ScAlN₂(110) [wurtzite (10-10)]", "family": "metals on semiconductors and insulators", "design": {"substrate": "ScAlN2", "film": "Ac", "fit": 1}, "method": "One abrupt interface between two stoichiometric slabs in vacuum, at 0 K, with the film strained to the substrate. Indices are on the axes of each space group's standard setting. Each crystal was relaxed beforehand in r²SCAN+rVV10 in VASP. The learned potential PET-MAD ranked its faces and endings, and with D3 chose the arrangement, and but for magnetic metals and some other magnets set the film's thinning and inner displacements and each slab's far face, which DFT holds as they are. r²SCAN+rVV10 in our DFT code (PAW, 480 eV, dipole correction) relaxed up to 6 Å on each side of the interface, and the same atoms of each slab alone, for up to three pairs of endings. The values are those of the pair with the highest work of separation less the cost of its two cuts, which is the potential's less what the bare slabs gain in DFT. Band edges are those of the unstrained bulk crystals in HSE06, plus any spin–orbit shift from r²SCAN in VASP, lined up by the atoms' potentials in each slab's middle, and followed to the interface along any field there.", "check_against_measurements": {"summary": "The barriers were compared with published measurements on 249 pairs, whatever face was measured and with a pair's two barriers related by its measured gap, and were 0.45 eV off for electrons and 0.53 for holes (root mean square), with the largest misses on wide gaps. Their differences between two substrates under one metal beat predicting none, though for electrons only narrowly without the gaps of over 5 eV, but those between two metals on one substrate didn't: they were 0.44 eV off against 0.38, though 70% of those measured at 0.2 eV or more had the right sign. The works were compared with those of 62 pairs, mostly from liquid drops on ceramics or glass and then raised by 28% (the median by which the solid metals' calculated surface energies exceed their liquids' measured surface tensions), and were 0.76 J/m² too high on average, most of all on nitrides, SiC and diamond, and their differences were worse than predicting none (1.04 against 0.54 J/m²). The dipole is unchecked. Where two metals' barriers were calculated to differ by 0.65 eV or more, the measured difference was typically a third of that, so a ranking of metals is the calculation's, and may not hold in real contacts. The 25 electron barriers that were calculated at 0.6 eV or less, with 1.5 eV or more for holes, were 0.5 eV too low on average. About a fifth of the library was added after this comparison: most of its magnets, ordered alloys and semimetals, every crystal of over 24 atoms, and those with Pr, Nd or a noble gas. Eleven electron barriers with those metals, seven of them Cr's, were then 0.77 eV off, or 0.43 without Cr on BN, which was 2.2 eV too low. Three more were stopped unfinished.", "properties": {"electron barrier": {"bar": "missed, with an error in a change of substrate of 0.63 eV, against a bar of 0.40 and 1.31 for predicting no change", "least_change_taken_as_resolved": "0.65 eV"}, "hole barrier": {"bar": "missed, with an error in a change of substrate of 0.80 eV, against a bar of 0.40 and 1.71 for predicting no change", "least_change_taken_as_resolved": "0.8 eV"}}, "failed": {"a barrier's change between two metals on one substrate": "an error of 0.44 eV, against a bar of 0.40 and 0.38 for predicting no change", "work of separation": "an error in a change of 1.04 J/m², against a bar of 0.45 and 0.54 for predicting no change"}}, "known_limit": "Against measurements of liquid metals on crystals with a gap, this method's works of separation did worse than predicting no change. They are those of ideal, clean faces, and can be many times the measured ones, above all on diamond, SiC and nitrides.", "warnings": ["ScAlN₂ is a small ordered cell, which stands for a crystal whose mixed atoms are usually disordered. Its gap and band edges may differ from a random one's by a few tenths of an eV.", "Nothing tests how far the two crystals would react in time, or whether this interface could be grown. Other faces, endings or oxygen contents can give very different values."], "caution": "Some of these results are doubtful; see the notes after them.", "substrate": {"formula": "ScAlN2", "space_group": "Pmc2_1", "lattice_lengths_A": [3.322, 5.916, 4.934], "face": "(110)", "cells_in_the_ending": 1, "outer_planes_before_relaxing": "ScAlN₂, ScAlN₂ at 1.0 Å, ScAlN₂ at 3.0 Å", "on_the_relaxed_bare_face": "each element's outermost atom lies at a depth of 0.0 Å for Sc, 0.1 Å for N and 0.5 Å for Al", "hse06_gap_eV": 4.21, "r2scan_rvv10_gap_without_spin_orbit_coupling_eV": 3.37, "spin_orbit_coupling_included": false, "bare_ionisation_energy_eV": 5.17, "bare_electron_affinity_eV": 0.96}, "film": {"formula": "Ac", "space_group": "Fm-3m", "lattice_lengths_A": [5.657, 5.657, 5.657], "face": "(110)", "cells_in_the_ending": 1, "outer_planes_before_relaxing": "Ac, Ac at 2.0 Å", "note": "The lattice lengths are the unstrained crystal's, and the bare levels the strained film's.", "bare_work_function_eV": 2.78}, "fit": "3 cells of Ac(110) on 2 of ScAlN₂(110), with [1-1-2] along [1-10], in 66.9 Å² and 130 atoms; the film is strained by +0.7% and −2.1% in the plane and +0.7% along its normal", "values": {"electron_barrier_eV": 1.32, "hole_barrier_eV": 2.89, "work_of_separation_J_per_m2": 1.54, "shortest_distance_across_A": 2.6, "interface_dipole_eV": 0.5}, "standard_errors": {}, "definitions": {"electron_barrier_eV": "The substrate's conduction edge less the Fermi level.", "hole_barrier_eV": "The Fermi level less the substrate's valence edge.", "work_of_separation_J_per_m2": "The energy to part the interface into two relaxed slabs, with the film still strained.", "shortest_distance_across_A": "The shortest distance between an atom of the substrate and one of the film.", "interface_dipole_eV": "How far joining raises the film's levels against the substrate's, from where a common vacuum level puts them."}, "search": ["the learned potential PET-MAD, with D3's dispersion, relaxed 32 placings, and has a work of separation of 1.91 J/m² for this one", "ScAlN₂ ends, before relaxing and in one cell of its face, in ScAlN₂, ScAlN₂ at 1.0 Å, ScAlN₂ at 3.0 Å", "ScAlN₂'s indices are on its ordered cell's axes, and its (110) is the (10-10) face of its parent wurtzite"], "other_endings": [], "bonding": "shortest distance across 2.60 Å (Ac–N, the film's atom first); contacts within 1.17 times their covalent radii and 0.7 Å of both atoms' shortest: Ac–N 13.4 per nm² at 2.60–3.27 Å, Ac–Al 7.5 per nm² at 3.08–3.50 Å, Ac–Sc 7.5 per nm² at 3.31–3.61 Å", "structure": {"cell_A": [[0.0, 6.784, 0.0], [-9.868, 0.0, 0.0], [0.0, 0.0, 43.2]], "symbols": "N Sc Al N N Al Sc N N Sc Al N N Al Sc N N Sc Al N N Al Sc N N Sc Al N N Al Sc N N Sc Al N N Al Sc N N Sc Al N N Al Sc N N Sc Al N N Al Sc N N Sc Al N N Al Sc N N Sc Al N N Al Sc N N Sc Al N N Al Sc N N Sc Al N N Al Sc N N Sc Al N N Al Sc N N Sc Al N N Al Sc N N Sc Al N N Al Sc N Ac Ac Ac Ac Ac Ac Ac Ac Ac Ac Ac Ac Ac Ac Ac Ac Ac Ac", "substrate_atoms": 112, "positions_from_the_learned_potential_A": [[-0.44, 4.73, 6.84], [-2.42, 4.68, 6.68], [-2.27, 1.22, 7.16], [-0.53, 1.12, 6.79], [-3.0, 6.41, 7.61], [-4.9, 6.36, 7.64], [-0.01, 2.88, 7.67], [-2.77, 2.9, 7.77], [-0.33, 6.38, 9.61], [-2.48, 6.29, 9.64], [-2.37, 2.87, 9.69], [-0.5, 2.75, 9.69], [-2.96, 1.3, 10.5], [-4.86, 1.21, 10.57], [-0.01, 4.52, 10.61], [-2.78, 4.48, 10.66], [-0.31, 1.23, 12.47], [-2.47, 1.18, 12.5], [-2.38, 4.5, 12.54], [-0.5, 4.39, 12.6], [-2.96, 2.95, 13.41], [-4.84, 2.85, 13.47], [-0.0, 6.16, 13.51], [-2.77, 6.12, 13.54], [-0.31, 2.85, 15.37], [-2.47, 2.81, 15.39], [-2.38, 6.12, 15.44], [-0.5, 6.02, 15.5], [-2.96, 4.58, 16.31], [-4.84, 4.47, 16.36], [-0.0, 1.0, 16.41], [-2.77, 0.96, 16.43], [-0.31, 4.48, 18.27], [-2.47, 4.44, 18.29], [-2.38, 0.96, 18.33], [-0.5, 0.86, 18.39], [-2.96, 6.2, 19.2], [-4.84, 6.1, 19.26], [-0.0, 2.63, 19.31], [-2.77, 2.59, 19.33], [-0.32, 6.1, 21.17], [-2.48, 6.06, 21.17], [-2.39, 2.6, 21.2], [-0.51, 2.51, 21.31], [-2.96, 1.05, 22.08], [-4.84, 0.96, 22.09], [-0.0, 4.27, 22.18], [-2.81, 4.2, 22.24], [-0.3, 0.95, 24.06], [-2.46, 0.97, 24.04], [-2.4, 4.23, 24.1], [-0.51, 4.15, 24.21], [-2.95, 2.72, 25.15], [-4.81, 2.52, 24.99], [-0.06, 5.89, 25.13], [-2.8, 5.88, 25.07], [-5.37, 4.73, 6.84], [-7.35, 4.68, 6.68], [-7.2, 1.22, 7.16], [-5.46, 1.12, 6.79], [-7.93, 6.41, 7.61], [-9.83, 6.36, 7.64], [-4.94, 2.88, 7.67], [-7.7, 2.9, 7.77], [-5.26, 6.38, 9.61], [-7.41, 6.29, 9.64], [-7.3, 2.87, 9.69], [-5.43, 2.75, 9.69], [-7.9, 1.3, 10.5], [-9.79, 1.21, 10.57], [-4.94, 4.52, 10.61], [-7.71, 4.48, 10.66], [-5.24, 1.23, 12.47], [-7.4, 1.18, 12.5], [-7.31, 4.5, 12.54], [-5.43, 4.39, 12.6], [-7.9, 2.95, 13.41], [-9.78, 2.85, 13.47], [-4.94, 6.16, 13.51], [-7.71, 6.12, 13.54], [-5.24, 2.85, 15.37], [-7.4, 2.81, 15.39], [-7.31, 6.12, 15.44], [-5.43, 6.02, 15.5], [-7.9, 4.58, 16.31], [-9.78, 4.47, 16.36], [-4.94, 1.0, 16.41], [-7.71, 0.96, 16.43], [-5.24, 4.48, 18.27], [-7.4, 4.44, 18.29], [-7.31, 0.96, 18.33], [-5.43, 0.86, 18.39], [-7.9, 6.2, 19.2], [-9.78, 6.1, 19.26], [-4.94, 2.63, 19.31], [-7.71, 2.59, 19.33], [-5.24, 6.1, 21.18], [-7.4, 6.08, 21.16], [-7.31, 2.6, 21.2], [-5.43, 2.53, 21.31], [-7.91, 1.06, 22.09], [-9.79, 0.94, 22.11], [-4.95, 4.28, 22.25], [-7.71, 4.21, 22.22], [-5.24, 0.99, 23.98], [-7.43, 0.98, 24.05], [-7.37, 4.27, 24.07], [-5.47, 4.19, 24.36], [-7.9, 2.73, 25.1], [-9.77, 2.6, 25.01], [-4.94, 6.1, 25.15], [-7.77, 5.89, 25.08], [-9.5, 3.97, 36.52], [-9.5, 0.57, 34.67], [-9.49, 3.96, 32.73], [-9.46, 0.7, 30.84], [-0.04, 4.24, 28.91], [-8.1, 0.7, 27.34], [-2.92, 6.23, 36.52], [-2.92, 2.83, 34.67], [-2.91, 6.22, 32.73], [-2.86, 3.01, 30.92], [-3.22, 4.34, 27.29], [-1.96, 1.06, 27.34], [-6.21, 1.71, 36.52], [-6.21, 5.09, 34.67], [-6.2, 1.69, 32.73], [-6.39, 4.79, 30.72], [-5.03, 0.84, 28.99], [-6.91, 4.06, 27.08]], "relaxed_positions_A": [[-0.44, 4.73, 6.84], [-2.42, 4.68, 6.68], [-2.27, 1.22, 7.16], [-0.53, 1.12, 6.79], [-3.0, 6.41, 7.61], [-4.9, 6.36, 7.64], [-0.01, 2.88, 7.67], [-2.77, 2.9, 7.77], [-0.33, 6.38, 9.61], [-2.48, 6.29, 9.64], [-2.37, 2.87, 9.69], [-0.5, 2.75, 9.69], [-2.96, 1.3, 10.5], [-4.86, 1.21, 10.57], [-0.01, 4.52, 10.61], [-2.78, 4.48, 10.66], [-0.31, 1.23, 12.47], [-2.47, 1.18, 12.5], [-2.38, 4.5, 12.54], [-0.5, 4.39, 12.6], [-2.96, 2.95, 13.41], [-4.84, 2.85, 13.47], [-0.0, 6.16, 13.51], [-2.77, 6.12, 13.54], [-0.31, 2.85, 15.37], [-2.47, 2.81, 15.39], [-2.38, 6.12, 15.44], [-0.5, 6.02, 15.5], [-2.96, 4.58, 16.31], [-4.84, 4.47, 16.36], [-0.0, 1.0, 16.41], [-2.77, 0.96, 16.43], [-0.31, 4.48, 18.27], [-2.47, 4.44, 18.29], [-2.38, 0.96, 18.33], [-0.5, 0.86, 18.39], [-2.96, 6.2, 19.2], [-4.84, 6.1, 19.26], [-0.0, 2.63, 19.31], [-2.77, 2.59, 19.33], [-0.32, 6.09, 21.15], [-2.48, 6.05, 21.19], [-2.38, 2.59, 21.22], [-0.49, 2.5, 21.28], [-2.96, 1.05, 22.08], [-4.83, 0.95, 22.11], [-0.01, 4.26, 22.21], [-2.8, 4.19, 22.23], [-0.32, 0.93, 24.0], [-2.48, 0.95, 24.07], [-2.38, 4.22, 24.13], [-0.5, 4.13, 24.2], [-2.94, 2.71, 25.15], [-4.82, 2.53, 25.02], [-0.06, 5.91, 25.13], [-2.81, 5.87, 25.06], [-5.37, 4.73, 6.84], [-7.35, 4.68, 6.68], [-7.2, 1.22, 7.16], [-5.46, 1.12, 6.79], [-7.93, 6.41, 7.61], [-9.83, 6.36, 7.64], [-4.94, 2.88, 7.67], [-7.7, 2.9, 7.77], [-5.26, 6.38, 9.61], [-7.41, 6.29, 9.64], [-7.3, 2.87, 9.69], [-5.43, 2.75, 9.69], [-7.9, 1.3, 10.5], [-9.79, 1.21, 10.57], [-4.94, 4.52, 10.61], [-7.71, 4.48, 10.66], [-5.24, 1.23, 12.47], [-7.4, 1.18, 12.5], [-7.31, 4.5, 12.54], [-5.43, 4.39, 12.6], [-7.9, 2.95, 13.41], [-9.78, 2.85, 13.47], [-4.94, 6.16, 13.51], [-7.71, 6.12, 13.54], [-5.24, 2.85, 15.37], [-7.4, 2.81, 15.39], [-7.31, 6.12, 15.44], [-5.43, 6.02, 15.5], [-7.9, 4.58, 16.31], [-9.78, 4.47, 16.36], [-4.94, 1.0, 16.41], [-7.71, 0.96, 16.43], [-5.24, 4.48, 18.27], [-7.4, 4.44, 18.29], [-7.31, 0.96, 18.33], [-5.43, 0.86, 18.39], [-7.9, 6.2, 19.2], [-9.78, 6.1, 19.26], [-4.94, 2.63, 19.31], [-7.71, 2.59, 19.33], [-5.24, 6.09, 21.16], [-7.41, 6.07, 21.19], [-7.3, 2.59, 21.22], [-5.42, 2.52, 21.29], [-7.89, 1.05, 22.08], [-9.78, 0.94, 22.12], [-4.95, 4.27, 22.26], [-7.71, 4.21, 22.2], [-5.22, 0.97, 23.98], [-7.42, 0.96, 24.08], [-7.37, 4.25, 24.07], [-5.47, 4.18, 24.31], [-7.9, 2.72, 25.08], [-9.78, 2.55, 25.05], [-4.96, 6.06, 25.15], [-7.76, 5.87, 25.07], [-9.67, 4.02, 36.93], [-9.67, 0.62, 35.08], [-9.66, 4.01, 33.14], [-9.54, 0.64, 31.07], [-0.03, 4.11, 29.19], [-8.16, 0.68, 27.47], [-3.1, 6.29, 36.93], [-3.09, 2.88, 35.08], [-3.09, 6.27, 33.14], [-2.98, 3.15, 31.16], [-3.19, 4.32, 27.34], [-1.96, 1.1, 27.49], [-6.39, 1.76, 36.93], [-6.38, 5.15, 35.08], [-6.37, 1.75, 33.14], [-6.57, 4.69, 30.98], [-5.09, 0.81, 29.25], [-6.93, 4.02, 27.11]], "largest_force_eV_per_A": 0.051}, "notes_on_the_results": {"warnings": ["The joined cell has rearranged, moving an atom of Ac in Ac by 2.7 Å, and another search could end elsewhere.", "In the joined cell, through much of the slab of Ac, some distances between neighbours have changed by about 0.5 Å beyond any strain, so it may no longer have the structure that is named."]}, "run_times": ["structure search with the learned potential PET-MAD and D3 (130 atoms): 344 s on 16 vCPUs (AMD EPYC).", "r²SCAN+rVV10 potentials and edges of a bulk crystal in our DFT code (8 atoms): 4 s on 16 vCPUs (AMD EPYC).", "HSE06 band edges of a bulk crystal in our DFT code (8 atoms): 5 s on 16 vCPUs (AMD EPYC).", "r²SCAN+rVV10 relaxation of a slab in our DFT code, 2 runs (18 to 130 atoms): 165 to 2,431 s each on 16 vCPUs (Intel Xeon).", "r²SCAN+rVV10 single point of a slab in our DFT code, 2 runs (18 to 130 atoms): 74 to 3,357 s each on 16 vCPUs (AMD EPYC, Intel Xeon).", "r²SCAN+rVV10 relaxation of a slab in our DFT code (112 atoms): 169 s on 16 vCPUs (Intel Xeon).", "r²SCAN+rVV10 single point of a slab in our DFT code (112 atoms): 226 s on 16 vCPUs (Intel Xeon)."]}